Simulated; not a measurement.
{"series": "The (100) films of Al3Sc (L12) with both faces ending in Al, with N on the upper face", "what_changes": "the thickness", "about": "These values are gathered from the members' own records, and the series may have further members that aren't given here. A pair of members is compared in the methods that have both. The methods disagree on it if two put it in opposite orders, each by more than any stated margin, and it's otherwise too close to tell if one is within that margin. Signs are counted likewise. A percentage is null where the mean size is within the margin. Agreement between methods doesn't show that they're right.", "quantities": [{"quantity": "the ballistic conductance per area along [010], in 1/(fΩ m²)", "methods_and_checks": ["Plane-wave DFT in VASP, for perfect, free-standing cuts through the crystal, relaxed in r²SCAN, and scaled to each other method's lattice. The cover has one atom in each repeat of the bare film, or 6.0 per nm². It's perfectly ordered, so it changes the bands but scatters nothing. Its atoms lie 4.1 Å apart, in rows that are 4.1 Å apart and run at 0° to [010] and 45° to [011]. Sizes are nominal. The ballistic conductance counts the open channels at 300 K, and isn't a resistivity. It hasn't been checked against measurements."], "members": [{"member": "0.61 nm, of Al5ScN", "r²SCAN": 0.365, "PBEsol": 0.363, "RPBE": 0.353}, {"member": "1.02 nm, of Al8Sc2N", "r²SCAN": 0.453, "PBEsol": 0.455, "RPBE": 0.441}], "agreement": {"margin": 0.02, "all methods": {"on_each_member's_sign": {"agree": 2, "disagree": 0}, "on_each_pair's_order": {"agree": 1, "disagree": 0}}, "PBEsol against r²SCAN": {"on_each_member's_sign": {"agree": 2, "disagree": 0}, "on_each_pair's_order": {"agree": 1, "disagree": 0}, "mean_difference": 0.0, "mean_absolute_difference_as_percent_of_the_mean_size": 0.5, "mean_absolute_difference_in_changes_between_members_as_percent_of_their_mean_size": 4.5}, "RPBE against r²SCAN": {"on_each_member's_sign": {"agree": 2, "disagree": 0}, "on_each_pair's_order": {"agree": 1, "disagree": 0}, "mean_difference": -0.012, "mean_absolute_difference_as_percent_of_the_mean_size": 2.9, "mean_absolute_difference_in_changes_between_members_as_percent_of_their_mean_size": 0.0}}}, {"quantity": "the ballistic conductance per area along [011], in 1/(fΩ m²)", "methods_and_checks": ["Plane-wave DFT in VASP, for perfect, free-standing cuts through the crystal, relaxed in r²SCAN, and scaled to each other method's lattice. The cover has one atom in each repeat of the bare film, or 6.0 per nm². It's perfectly ordered, so it changes the bands but scatters nothing. Its atoms lie 4.1 Å apart, in rows that are 4.1 Å apart and run at 0° to [010] and 45° to [011]. Sizes are nominal. The ballistic conductance counts the open channels at 300 K, and isn't a resistivity. It hasn't been checked against measurements."], "members": [{"member": "0.61 nm, of Al5ScN", "r²SCAN": 0.345, "PBEsol": 0.34, "RPBE": 0.338}, {"member": "1.02 nm, of Al8Sc2N", "r²SCAN": 0.445, "PBEsol": 0.447, "RPBE": 0.436}], "agreement": {"margin": 0.02, "all methods": {"on_each_member's_sign": {"agree": 2, "disagree": 0}, "on_each_pair's_order": {"agree": 1, "disagree": 0}}, "PBEsol against r²SCAN": {"on_each_member's_sign": {"agree": 2, "disagree": 0}, "on_each_pair's_order": {"agree": 1, "disagree": 0}, "mean_difference": -0.0015, "mean_absolute_difference_as_percent_of_the_mean_size": 0.9, "mean_absolute_difference_in_changes_between_members_as_percent_of_their_mean_size": 7.0}, "RPBE against r²SCAN": {"on_each_member's_sign": {"agree": 2, "disagree": 0}, "on_each_pair's_order": {"agree": 1, "disagree": 0}, "mean_difference": -0.008, "mean_absolute_difference_as_percent_of_the_mean_size": 2.0, "mean_absolute_difference_in_changes_between_members_as_percent_of_their_mean_size": 2.0}}}, {"quantity": "the adsorption energy over half a molecule, in eV", "methods_and_checks": ["Plane-wave DFT in VASP, for perfect, free-standing cuts through the crystal, relaxed in r²SCAN, and scaled to each other method's lattice. The cover has one atom in each repeat of the bare film, or 6.0 per nm². It's perfectly ordered, so it changes the bands but scatters nothing. Its atoms lie 4.1 Å apart, in rows that are 4.1 Å apart and run at 0° to [010] and 45° to [011]. Sizes are nominal. The ballistic conductance counts the open channels at 300 K, and isn't a resistivity. It hasn't been checked against measurements."], "members": [{"member": "0.61 nm, of Al5ScN", "r²SCAN": -1.17, "PBEsol": -1.21, "RPBE": -0.62}, {"member": "1.02 nm, of Al8Sc2N", "r²SCAN": -1.2, "PBEsol": -1.24, "RPBE": -0.65}], "agreement": {"margin": 0.03, "all methods": {"on_each_member's_sign": {"agree": 2, "disagree": 0}, "on_each_pair's_order": {"agree": 0, "disagree": 0, "too_close_to_tell": 1}}, "PBEsol against r²SCAN": {"on_each_member's_sign": {"agree": 2, "disagree": 0}, "on_each_pair's_order": {"agree": 0, "disagree": 0, "too_close_to_tell": 1}, "mean_difference": -0.04, "mean_absolute_difference_as_percent_of_the_mean_size": 3.4, "mean_absolute_difference_in_changes_between_members_as_percent_of_their_mean_size": 0.0}, "RPBE against r²SCAN": {"on_each_member's_sign": {"agree": 2, "disagree": 0}, "on_each_pair's_order": {"agree": 0, "disagree": 0, "too_close_to_tell": 1}, "mean_difference": 0.55, "mean_absolute_difference_as_percent_of_the_mean_size": 46.4, "mean_absolute_difference_in_changes_between_members_as_percent_of_their_mean_size": 0.0}}}]}